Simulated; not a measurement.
{"subject": "Diffusion of O along the coincidence interface of Cu(111) with N-terminated TiN(111)", "series": ["Solutes and the host's own atoms diffusing along the coincidence interface of Cu(111) with N-terminated TiN(111), in which the moving element changes", "Diffusion of O along interfaces of Cu (fcc), in which the liner or cap changes"], "method": "Plane-wave PAW r²SCAN, at a cutoff of 540 eV, with no spin–orbit coupling, zero-point energy, tunnelling or entropy. The periodic cell has 147 sites and one defect, 8.8 Å from its images. Its size is fixed, as are the atoms at its second interface, 14.0 Å away through the Cu and 8.9 Å on the other side. The perfect crystal's cell has 108 sites, and meshes that are about as dense. A learned potential proposed the defect's forms and the hops between them, some of several atoms at once, from 4.5 Å into the Cu, where heights are negative, to 1.0 Å beyond the interface. The guest wasn't tried on the sites of the TiN or inside that, where it may lie lower. An optimiser of ours then relaxed on r²SCAN's forces the forms that might be lowest, and the forms and saddles of the lowest routes, aiming at 0.03 eV/Å, on 6 k-points and with a Gaussian smearing of 0.25 eV. Those runs had no spin. Hops in which atoms pass from site to site in a ring round the cell were left out. Each relaxed hop was traced from end to end, in steps that move no atom by more than about 1 Å, so a short one may have no points but its ends and its top. No frequencies were calculated. Each energy is a single point on 36 k-points, with a search for lower electronic states, extrapolated from a smearing of 0.15 eV. There the program solves a few k-points and interpolates to the rest, and the search's trials take a coarser mesh. The other methods are such single points on r²SCAN's deciding structures, on 36 k-points, scaled to their own volume of Cu: PBEsol (510 eV, lengths × 0.9964) and RPBE (510 eV, lengths × 1.0269). Lengths, charges and moments are r²SCAN's. A route is a chain of hops that carries O on without end, at least partly along the named direction, and its migration barrier is its highest point over that defect's lowest form. Each activation energy counts from the lowest state in its own cell, so where the interface binds the mover it can have a higher one than the crystal and still carry more. An activation energy adds the cost of forming that defect from the lowest state of O in the same cell, with the host's atoms taken from or given to the perfect crystal. O was made to travel only as an interstitial.", "known_errors": "In random cases without a gap, a second search, twice as hard and on another potential, changed the easiest direction's value by 0.03 eV on average (2% of the mean value), and by over 0.1 eV in 4 of 32, and the other direction's by 0.02 eV on average (1% of the mean value), and by over 0.1 eV in 3 of 32. In tests, mostly of metals' grain boundaries, a new search in a cell of about twice the area changed the easiest direction's value by 0.15 eV on average (8% of the mean value), and by over 0.1 eV in 7 of 12, and the other direction's by 0.13 eV on average (6% of the mean value), and by over 0.1 eV in 3 of 11. One ordered boundary or interface at 0 K isn't a real one, which is more disordered and has many routes.", "lab_check": "This sort missed its lab check, of activation energies along wires' interfaces. Differences between liners or caps were off by 0.39 eV, or 128% of their measured size. Real liners and caps are often amorphous, and ours are crystals.", "clean_interface": {"method": "r²SCAN", "surface_cells_of_wire_and_partner": [4, 3], "angle_between_their_shortest_lattice_vectors_deg": 30.0, "wire_strain_percent": 0, "partner_principal_strains_percent": [-2.4, -2.4], "wire_thickness_A": 14.0, "partner_thickness_A": 8.9, "wire_atoms_in_a_full_layer": 12, "wire_atoms_added_at_the_interface": 0, "wires_outer_layers": [{"atoms": 12, "spacing_from_the_partners_first_layer_A": 1.69}], "pairs_across_the_interface": {"Cu-N": {"shortest_A": 1.9, "within_2.44_A": {"pairs_per_nm2": 31.6, "mean_A": 2.13}}, "Cu-Ti": {"shortest_A": 2.81, "within_3.5_A": {"pairs_per_nm2": 27.1, "mean_A": 3.06}}}, "work_of_separation_J_m2": 2.07, "work_of_parting_one_layer_within_the_wire_J_m2": 3.47, "found_by": "learned potentials' searches over translations and the number of the wire's atoms, with the lowest forms relaxed in r²SCAN. The orientation and termination were chosen, and the interface was kept sharp."}, "in_the_perfect_crystal": [{"defect": "O on a site", "searched": {"PET-MAD": {"starts": 5, "forms": 1}, "r²SCAN": {"forms": 1}}, "forms": [{"form": "A", "O": {"neighbours_A": {"Cu": [2.0, 2.0, 2.0, 2.0]}, "next_atom_beyond_those_A": 2.66, "Voronoi_volume_A3": 10.8, "from_the_nearest_Cu_site_A": 0.98, "Bader_charge_e": -1.06}, "over_the_lowest_form_eV": {"r²SCAN": 0.0}}], "lowest_form_over_the_lowest_state_of_O_here_eV": {"r²SCAN": 0.28, "PBEsol": 0.25, "RPBE": 0.21}}, {"defect": "O as an interstitial", "searched": {"PET-MAD": {"starts": 23, "forms": 2, "paths": 8}, "r²SCAN": {"forms": 2, "paths": 1}}, "forms": [{"form": "A", "O": {"neighbours_A": {"Cu": [1.96, 1.96, 1.96, 1.97, 1.97, 1.97]}, "next_atom_beyond_those_A": 3.13, "Voronoi_volume_A3": 7.6, "Bader_charge_e": -1.17}, "over_the_lowest_form_eV": {"r²SCAN": 0.0}}, {"form": "B", "O": {"neighbours_A": {"Cu": [1.85, 1.85, 1.85, 1.85]}, "next_atom_beyond_those_A": 2.99, "Voronoi_volume_A3": 9.1, "Bader_charge_e": -1.09}, "over_the_lowest_form_eV": {"r²SCAN": 0.46}}], "lowest_form_over_the_lowest_state_of_O_here_eV": {"r²SCAN": 0.0, "PBEsol": 0.0, "RPBE": 0.0}, "main_hops": [{"hop": 1, "between_forms": ["A", "B"], "atoms_that_move_A": [["O", 1.54]], "O_at_the_top": {"neighbours_A": {"Cu": [1.84, 1.84, 1.85, 2.1]}, "next_atom_beyond_those_A": 2.49, "Voronoi_volume_A3": 8.6, "Bader_charge_e": -1.1}, "top_over_its_two_ends_eV": {"r²SCAN": [0.59, 0.14]}, "top_over_the_lowest_form_eV": {"r²SCAN": 0.59}}], "lowest_route_in_any_direction": {"hops_in_a_repeat": 2, "repeat_A": 2.53, "highest_hop": 1, "migration_barrier_eV": {"r²SCAN": 0.59, "PBEsol": 0.57, "RPBE": 0.47}}}], "at_the_interface": [{"defect": "O on a site", "searched": {"PET-MAD": {"starts": 20, "forms": 4}, "r²SCAN": {"forms": 2}}, "forms": [{"form": "A", "O": {"height_A": -1.66, "neighbours_A": {"Cu": [1.91, 1.96, 2.05, 2.25]}, "next_atom_beyond_those_A": 2.48, "Voronoi_volume_A3": 10.5, "from_the_nearest_Cu_site_A": 0.91, "Bader_charge_e": -1.04}, "over_the_lowest_form_eV": {"r²SCAN": 0.0}}], "lowest_form_over_the_lowest_state_of_O_here_eV": {"r²SCAN": 0.0, "PBEsol": 0.0, "RPBE": 0.0}}, {"defect": "O as an interstitial", "searched": {"PET-MAD": {"starts": 81, "forms": 20, "paths": 134}, "r²SCAN": {"forms": 6, "paths": 4, "further_tops_looked_at": 4}}, "forms": [{"form": "A", "O": {"height_A": -1.72, "neighbours_A": {"Cu": [1.94, 1.94, 1.95, 2.02, 2.02, 2.03]}, "next_atom_beyond_those_A": 2.67, "Voronoi_volume_A3": 7.7, "Bader_charge_e": -1.16}, "over_the_lowest_form_eV": {"r²SCAN": 0.0}}, {"form": "B", "O": {"height_A": -3.94, "neighbours_A": {"Cu": [1.95, 1.95, 1.96, 1.96, 1.97, 1.98]}, "next_atom_beyond_those_A": 3.06, "Voronoi_volume_A3": 7.5, "Bader_charge_e": -1.17}, "over_the_lowest_form_eV": {"r²SCAN": 0.05}}, {"form": "C", "O": {"height_A": -1.74, "neighbours_A": {"Cu": [1.92, 1.95, 1.95, 1.96, 2.02, 2.08]}, "next_atom_beyond_those_A": 2.87, "Voronoi_volume_A3": 7.8, "Bader_charge_e": -1.17}, "over_the_lowest_form_eV": {"r²SCAN": 0.14}}, {"form": "D", "O": {"height_A": -1.58, "neighbours_A": {"Cu": [1.93, 1.96, 1.97, 2.01, 2.06]}, "next_atom_beyond_those_A": 2.54, "Voronoi_volume_A3": 8.6, "Bader_charge_e": -1.12}, "atoms_between_sites": ["Cu", "O"], "host_atoms_well_off_their_sites": 1, "over_the_lowest_form_eV": {"r²SCAN": 0.18}}, {"form": "E", "O": {"height_A": -1.49, "neighbours_A": {"Cu": [1.84, 1.86, 1.87, 1.87]}, "next_atom_beyond_those_A": 2.52, "Voronoi_volume_A3": 8.9, "Bader_charge_e": -1.09}, "over_the_lowest_form_eV": {"r²SCAN": 0.46}}, {"form": "F", "O": {"height_A": -2.25, "neighbours_A": {"Cu": [1.84, 1.85, 1.87, 1.88]}, "next_atom_beyond_those_A": 2.81, "Voronoi_volume_A3": 9.1, "Bader_charge_e": -1.09}, "over_the_lowest_form_eV": {"r²SCAN": 0.51}}], "lowest_form_over_the_lowest_state_of_O_here_eV": {"r²SCAN": 0.36, "PBEsol": 0.3, "RPBE": 0.29}, "main_hops": [{"hop": 1, "between_forms": ["D", "C"], "atoms_that_move_A": [["Cu", 0.98], ["O", 0.83]], "O_at_the_top": {"height_A": -1.67, "neighbours_A": {"Cu": [1.94, 1.97, 1.98, 1.98, 1.99, 2.21]}, "next_atom_beyond_those_A": 2.83, "Voronoi_volume_A3": 8.2, "Bader_charge_e": -1.15}, "top_over_its_two_ends_eV": {"r²SCAN": [0.07, 0.11]}, "top_over_the_lowest_form_eV": {"r²SCAN": 0.25}}, {"hop": 2, "between_forms": ["C", "E"], "atoms_that_move_A": [["O", 1.45]], "O_at_the_top": {"height_A": -1.55, "neighbours_A": {"Cu": [1.84, 1.84, 1.85, 1.98]}, "next_atom_beyond_those_A": 2.58, "Voronoi_volume_A3": 8.7, "Bader_charge_e": -1.1}, "top_over_its_two_ends_eV": {"r²SCAN": [0.37, 0.05]}, "top_over_the_lowest_form_eV": {"r²SCAN": 0.51}}, {"hop": 3, "between_forms": ["D", "F"], "atoms_that_move_A": [["O", 1.0], ["Cu", 0.81]], "O_at_the_top": {"height_A": -2.25, "neighbours_A": {"Cu": [1.84, 1.85, 1.87, 1.88]}, "next_atom_beyond_those_A": 2.81, "Voronoi_volume_A3": 9.1, "Bader_charge_e": -1.09}, "top": "Its higher end, as no barrier was found between the two.", "top_over_its_two_ends_eV": {"r²SCAN": [0.33, 0.0]}, "top_over_the_lowest_form_eV": {"r²SCAN": 0.51}}, {"hop": 4, "between_forms": ["A", "F"], "atoms_that_move_A": [["O", 1.52]], "O_at_the_top": {"height_A": -2.08, "neighbours_A": {"Cu": [1.81, 1.86, 1.87, 2.07]}, "next_atom_beyond_those_A": 2.5, "Voronoi_volume_A3": 8.7, "Bader_charge_e": -1.11}, "top_over_its_two_ends_eV": {"r²SCAN": [0.53, 0.01]}, "top_over_the_lowest_form_eV": {"r²SCAN": 0.53}}], "lowest_route_along_[-101]": {"hops_in_a_repeat": 8, "repeat_A": {"[-101]": 2.53, "[1-21]": 4.38}, "highest_hop": 4, "migration_barrier_eV": {"r²SCAN": 0.53, "PBEsol": 0.5, "RPBE": 0.4}}, "lowest_route_along_[1-21]": {"hops_in_a_repeat": 8, "repeat_A": {"[-101]": 2.53, "[1-21]": 4.38}, "highest_hop": 4, "migration_barrier_eV": {"r²SCAN": 0.53, "PBEsol": 0.5, "RPBE": 0.4}}}], "result": {"in the perfect crystal": {"carried_in_r²SCAN_by": "O as an interstitial", "activation_energy_eV": {"r²SCAN": 0.59, "PBEsol": 0.57, "RPBE": 0.47}}, "along [-101]": {"carried_in_r²SCAN_by": "O as an interstitial", "activation_energy_eV": {"r²SCAN": 0.89, "PBEsol": 0.8, "RPBE": 0.69}}, "along [1-21]": {"carried_in_r²SCAN_by": "O as an interstitial", "activation_energy_eV": {"r²SCAN": 0.89, "PBEsol": 0.8, "RPBE": 0.69}}, "segregation_energy_eV_negative_if_bound": {"r²SCAN": -0.4, "PBEsol": -0.36, "RPBE": -0.47}, "easiest_top_over_the_lowest_state_in_the_perfect_crystal_eV": {"r²SCAN": 0.49, "PBEsol": 0.44, "RPBE": 0.23}, "easiest_direction_less_the_perfect_crystal_eV": {"r²SCAN": 0.3, "PBEsol": 0.22, "RPBE": 0.23}, "agreement": "The methods agree on the sign. In r²SCAN, PBEsol and RPBE the activation energy is higher along the interface. They span 0.08 eV, or 27% of the largest.", "with_the_segregation_energy_counted": {"about": "That difference plus the segregation energy is the change in the activation energy of the flux of O, while it's dilute and in equilibrium with the perfect crystal. A strongly bound one soon fills its sites, and then gains less.", "easiest_direction_less_the_perfect_crystal_eV": {"r²SCAN": -0.1, "PBEsol": -0.13, "RPBE": -0.24}, "agreement": "The methods agree on the sign. In r²SCAN, PBEsol and RPBE that flux has a lower activation energy along the interface. They span 0.14 eV, or 58% of the largest."}, "log10_rates": {"about": "The common logarithm of (kT/h) exp(−E/kT), per second, with that activation energy as E. The prefactor is assumed, and entropies and correlation are left out, so it may be off by a few powers of ten.", "at_100_C": {"easiest direction": {"r²SCAN": 0.9, "PBEsol": 2.1, "RPBE": 3.6, "spread": 2.7}, "perfect crystal": {"r²SCAN": 4.9, "PBEsol": 5.2, "RPBE": 6.5, "spread": 1.6}}, "at_400_C": {"easiest direction": {"r²SCAN": 6.5, "PBEsol": 7.2, "RPBE": 8.0, "spread": 1.5}, "perfect crystal": {"r²SCAN": 8.7, "PBEsol": 8.9, "RPBE": 9.6, "spread": 0.9}}}}, "structures": {"of": "O as an interstitial, at the interface, relaxed in r²SCAN", "cell_A": [[7.5849, 4.3791, 0.0], [-7.5849, 4.3791, 0.0], [0.0, 0.0, 22.9093]], "interface_at_z_A": 11.45, "symbols": "Cu Cu Cu Cu Ti Ti Ti N N N Cu Cu Cu Cu Ti Ti Ti N N N Cu Cu Cu Cu Ti Ti Ti N N N Cu Cu Cu Cu Cu Cu Cu Cu Cu Cu Cu Cu Cu Cu Cu Cu Cu Cu Cu Cu Cu Cu Cu Cu N N N Ti Ti Ti N N N Ti Ti Ti N N N Cu Cu Cu Cu Cu Cu Cu Cu Cu Cu Cu Cu Cu Cu Cu Cu Cu Cu Cu Cu Cu Cu Cu Cu N N N Ti Ti Ti N N N Ti Ti Ti N N N Cu Cu Cu Cu Cu Cu Cu Cu Cu Cu Cu Cu Cu Cu Cu Cu Cu Cu Cu Cu Cu Cu Cu Cu N N N Ti Ti Ti N N N Ti Ti Ti N N N O", "lowest_form_A": [[-0.0, 2.92, 21.28], [1.27, 0.71, 21.13], [3.8, 0.76, 21.13], [2.5, 2.93, 21.13], [1.69, 2.92, 18.44], [1.68, 0.01, 18.44], [4.21, 1.46, 18.44], [-0.0, 2.92, 19.38], [5.05, 0.01, 19.52], [2.52, 1.47, 19.52], [-2.53, 7.3, 21.28], [-1.26, 5.09, 21.13], [1.27, 5.14, 21.13], [-0.03, 7.31, 21.13], [-0.84, 7.3, 18.44], [-0.85, 4.39, 18.44], [1.68, 5.84, 18.44], [-2.53, 7.3, 19.38], [2.52, 4.38, 19.52], [-0.0, 5.84, 19.52], [2.52, 7.3, 21.28], [3.8, 5.09, 21.13], [6.33, 5.14, 21.13], [5.03, 7.31, 21.13], [4.22, 7.3, 18.44], [4.21, 4.39, 18.44], [6.73, 5.84, 18.44], [2.52, 7.3, 19.38], [7.58, 4.38, 19.52], [5.05, 5.84, 19.52], [1.26, 2.18, 0.3], [2.53, 0.02, 0.3], [5.05, 0.0, 0.26], [3.77, 2.2, 0.3], [2.52, 1.47, 2.36], [1.26, 3.66, 2.34], [-1.27, 3.66, 2.34], [-0.01, 1.46, 2.34], [1.26, 0.74, 4.4], [-0.0, 2.93, 4.4], [2.53, 2.93, 4.4], [3.8, 0.74, 4.4], [2.54, 0.02, 6.45], [1.28, 2.2, 6.45], [3.79, 2.2, 6.46], [5.06, 0.01, 6.44], [1.28, 3.66, 8.52], [2.55, 1.48, 8.56], [-0.01, 1.55, 8.42], [-1.28, 3.67, 8.52], [2.58, 2.96, 10.61], [3.82, 0.72, 10.61], [1.4, 0.85, 10.79], [-0.01, 2.94, 10.49], [0.0, 2.91, 12.39], [5.05, 0.0, 12.25], [2.52, 1.47, 12.27], [3.37, 0.01, 13.34], [0.83, 1.46, 13.39], [3.36, 2.93, 13.34], [1.69, 0.01, 14.68], [4.21, 1.46, 14.66], [1.69, 2.93, 14.67], [2.53, 1.46, 15.9], [-0.0, 2.93, 15.9], [5.05, 0.0, 15.88], [0.84, 1.47, 17.12], [3.36, 2.92, 17.12], [3.37, 0.01, 17.12], [-1.26, 6.56, 0.3], [0.0, 4.4, 0.3], [2.52, 4.38, 0.26], [1.25, 6.58, 0.3], [-0.0, 5.84, 2.36], [-1.26, 8.04, 2.34], [-3.8, 8.04, 2.35], [-2.53, 5.84, 2.35], [-1.26, 5.11, 4.4], [-2.53, 7.31, 4.4], [-0.0, 7.3, 4.39], [1.26, 5.11, 4.4], [0.0, 4.38, 6.46], [-1.26, 6.56, 6.45], [1.26, 6.56, 6.44], [2.53, 4.39, 6.45], [-1.34, 7.99, 8.42], [-0.0, 5.82, 8.56], [-2.53, 5.83, 8.52], [-3.8, 8.05, 8.52], [0.03, 7.14, 10.79], [1.26, 5.05, 10.61], [-1.29, 5.1, 10.61], [-2.54, 7.3, 10.49], [-2.52, 7.31, 12.39], [2.53, 4.38, 12.25], [0.0, 5.84, 12.27], [0.84, 4.39, 13.34], [-1.69, 5.84, 13.34], [0.84, 7.31, 13.39], [-0.85, 4.39, 14.66], [1.68, 5.84, 14.67], [-0.85, 7.3, 14.68], [-0.01, 5.84, 15.9], [-2.54, 7.3, 15.9], [2.52, 4.38, 15.9], [-1.69, 5.84, 17.12], [0.84, 7.3, 17.12], [0.84, 4.39, 17.12], [3.79, 6.56, 0.3], [5.06, 4.4, 0.3], [7.58, 4.38, 0.26], [6.3, 6.57, 0.3], [5.05, 5.84, 2.36], [3.79, 8.04, 2.34], [1.26, 8.04, 2.34], [2.52, 5.84, 2.34], [3.79, 5.12, 4.4], [2.53, 7.31, 4.4], [5.05, 7.31, 4.4], [6.32, 5.12, 4.39], [5.04, 4.4, 6.45], [3.79, 6.58, 6.46], [6.3, 6.58, 6.44], [7.58, 4.39, 6.42], [3.81, 8.04, 8.52], [5.03, 5.86, 8.56], [2.52, 5.83, 8.52], [1.34, 8.0, 8.42], [5.05, 7.34, 10.61], [6.15, 5.18, 10.78], [3.73, 5.15, 10.62], [2.54, 7.3, 10.49], [2.51, 7.31, 12.39], [7.58, 4.38, 12.4], [5.05, 5.84, 12.27], [5.9, 4.38, 13.39], [3.37, 5.84, 13.34], [5.89, 7.31, 13.34], [4.2, 4.39, 14.67], [6.73, 5.85, 14.68], [4.21, 7.3, 14.66], [5.05, 5.85, 15.9], [2.53, 7.3, 15.9], [7.58, 4.38, 15.91], [3.37, 5.84, 17.12], [5.89, 7.3, 17.12], [5.89, 4.39, 17.12], [0.0, 0.01, 9.73]], "top_of_the_easiest_route_A": [[-0.0, 2.92, 21.28], [1.27, 0.71, 21.13], [3.8, 0.76, 21.13], [2.5, 2.93, 21.13], [1.69, 2.92, 18.44], [1.68, 0.01, 18.44], [4.21, 1.46, 18.44], [-0.0, 2.92, 19.38], [5.05, 0.01, 19.52], [2.52, 1.47, 19.52], [-2.53, 7.3, 21.28], [-1.26, 5.09, 21.13], [1.27, 5.14, 21.13], [-0.03, 7.31, 21.13], [-0.84, 7.3, 18.44], [-0.85, 4.39, 18.44], [1.68, 5.84, 18.44], [-2.53, 7.3, 19.38], [2.52, 4.38, 19.52], [-0.0, 5.84, 19.52], [2.52, 7.3, 21.28], [3.8, 5.09, 21.13], [6.33, 5.14, 21.13], [5.03, 7.31, 21.13], [4.22, 7.3, 18.44], [4.21, 4.39, 18.44], [6.73, 5.84, 18.44], [2.52, 7.3, 19.38], [7.58, 4.38, 19.52], [5.05, 5.84, 19.52], [1.26, 2.16, 0.3], [2.53, 0.0, 0.3], [5.05, -0.01, 0.26], [3.77, 2.18, 0.3], [2.52, 1.43, 2.35], [1.26, 3.61, 2.33], [-1.28, 3.62, 2.34], [-0.02, 1.42, 2.34], [1.25, 0.69, 4.38], [-0.01, 2.87, 4.38], [2.53, 2.87, 4.39], [3.79, 0.7, 4.39], [2.53, -0.05, 6.42], [1.26, 2.13, 6.43], [3.78, 2.13, 6.47], [5.04, -0.04, 6.44], [1.28, 3.59, 8.51], [2.55, 1.4, 8.57], [-0.18, 1.56, 8.38], [-1.3, 3.65, 8.53], [2.63, 2.94, 10.62], [3.92, 0.65, 10.59], [1.52, 0.83, 11.03], [0.02, 2.91, 10.5], [0.01, 2.92, 12.4], [5.05, 0.01, 12.26], [2.55, 1.51, 12.39], [3.38, 0.02, 13.37], [0.82, 1.49, 13.44], [3.37, 2.95, 13.38], [1.68, 0.01, 14.68], [4.22, 1.47, 14.68], [1.68, 2.94, 14.69], [2.53, 1.47, 15.91], [-0.01, 2.94, 15.9], [5.06, 0.01, 15.89], [0.84, 1.47, 17.12], [3.37, 2.93, 17.12], [3.37, 0.01, 17.12], [-1.26, 6.55, 0.3], [-0.0, 4.38, 0.3], [2.52, 4.36, 0.26], [1.24, 6.56, 0.3], [-0.01, 5.81, 2.35], [-1.27, 8.0, 2.35], [-3.8, 8.0, 2.35], [-2.54, 5.81, 2.35], [-1.27, 5.07, 4.41], [-2.53, 7.26, 4.42], [-0.01, 7.25, 4.38], [1.26, 5.04, 4.37], [-0.02, 4.3, 6.46], [-1.26, 6.51, 6.47], [1.25, 6.43, 6.37], [2.53, 4.3, 6.44], [-1.25, 7.96, 8.5], [-0.02, 5.74, 8.57], [-2.53, 5.79, 8.52], [-3.78, 7.95, 8.52], [0.03, 7.21, 10.63], [1.29, 5.05, 10.63], [-1.23, 5.09, 10.65], [-2.48, 7.27, 10.49], [-2.53, 7.32, 12.4], [2.53, 4.39, 12.26], [0.01, 5.85, 12.26], [0.85, 4.4, 13.34], [-1.68, 5.85, 13.33], [0.83, 7.32, 13.33], [-0.85, 4.39, 14.66], [1.68, 5.85, 14.66], [-0.84, 7.31, 14.66], [-0.0, 5.85, 15.89], [-2.53, 7.31, 15.9], [2.52, 4.39, 15.9], [-1.69, 5.85, 17.12], [0.84, 7.31, 17.12], [0.84, 4.39, 17.12], [3.79, 6.55, 0.3], [5.06, 4.38, 0.3], [7.58, 4.37, 0.26], [6.3, 6.56, 0.3], [5.04, 5.81, 2.36], [3.78, 8.01, 2.34], [1.25, 8.0, 2.33], [2.52, 5.8, 2.34], [3.78, 5.07, 4.41], [2.52, 7.25, 4.38], [5.03, 7.27, 4.39], [6.3, 5.07, 4.39], [5.05, 4.34, 6.47], [3.76, 6.51, 6.46], [6.25, 6.54, 6.41], [7.57, 4.32, 6.41], [3.83, 7.96, 8.5], [5.02, 5.77, 8.58], [2.56, 5.69, 8.53], [1.34, 7.7, 8.32], [5.11, 7.24, 10.63], [6.31, 5.04, 10.67], [3.82, 5.09, 10.66], [2.58, 7.23, 10.48], [2.52, 7.32, 12.38], [7.57, 4.39, 12.26], [5.05, 5.86, 12.27], [5.9, 4.4, 13.34], [3.37, 5.86, 13.34], [5.89, 7.32, 13.34], [4.21, 4.4, 14.67], [6.73, 5.85, 14.68], [4.21, 7.31, 14.67], [5.06, 5.85, 15.89], [2.52, 7.31, 15.89], [7.58, 4.38, 15.9], [3.37, 5.85, 17.12], [5.89, 7.31, 17.12], [5.9, 4.39, 17.12], [0.92, 0.42, 9.38]]}, "run_times": ["search for forms and paths on the learned potential PET-MAD, 12 runs (108 to 148 atoms): 2 to 260 s each on 8 vCPUs (AMD EPYC, Intel Xeon).", "search for forms and paths on the learned potential PET-MAD (148 atoms): 2,228 s on 16 vCPUs (AMD EPYC).", "r²SCAN relaxations of forms, paths and saddles in the DFT code, 17 runs (108 to 148 atoms): 211 to 3,704 s each on 8 vCPUs (AMD EPYC, Intel Xeon).", "r²SCAN single point, with a search for lower electronic states, in the DFT code, 16 runs (108 to 148 atoms): 37 to 83 s each on one H100.", "PBEsol stresses of the perfect crystal, for its lattice, in the DFT code (1 atoms): 4 s on 16 vCPUs (AMD EPYC).", "PBEsol single point, with a search for lower electronic states, in the DFT code, 9 runs (108 to 148 atoms): 23 to 37 s each on one H100.", "RPBE stresses of the perfect crystal, for its lattice, in the DFT code (1 atoms): 5 s on 16 vCPUs (AMD EPYC).", "RPBE single point, with a search for lower electronic states, in the DFT code, 9 runs (108 to 148 atoms): 26 to 49 s each on one H100.", "r²SCAN single point, with a search for lower electronic states, in the DFT code (108 atoms): 441 s on 16 vCPUs (AMD EPYC).", "PBEsol single point, with a search for lower electronic states, in the DFT code (108 atoms): 281 s on 16 vCPUs (AMD EPYC).", "RPBE single point, with a search for lower electronic states, in the DFT code (108 atoms): 298 s on 16 vCPUs (AMD EPYC)."]}